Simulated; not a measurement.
{"material": "I4/mmm Dy₂O₂Te(103) on I4/mmm Bi₂O₂Te(103)", "family": "junctions of semiconductors and insulators", "design": {"substrate": "Bi2O2Te", "film": "Dy2O2Te", "fit": 1}, "method": "One abrupt interface between two stoichiometric slabs in vacuum, at 0 K, with the film strained to the substrate. Indices are on the axes of each space group's standard setting. Each crystal was relaxed beforehand in r²SCAN+rVV10 in VASP. The learned potential PET-MAD ranked its faces and endings, and with D3 chose the arrangement, and but for magnetic metals and some other magnets set the film's thinning and inner displacements and each slab's far face, which DFT holds as they are. r²SCAN+rVV10 in our DFT code (PAW, 480 eV, dipole correction) relaxed up to 6 Å on each side of the interface, and the same atoms of each slab alone, for up to three pairs of endings. The values are those of the pair with the highest work of separation less the cost of its two cuts, which is the potential's less what the bare slabs gain in DFT. Band edges are those of the unstrained bulk crystals in HSE06, plus any spin–orbit shift, lined up by the atoms' potentials in each slab's middle, and followed to the interface along any field there. The spin–orbit shifts of Bi₂O₂Te are HSE06's own, on that build. They're how far the whole zone's edges move, against the mean potential, when the coupling is turned on. The spin–orbit shifts of Dy₂O₂Te are from r²SCAN in VASP.", "check_against_measurements": {"summary": "The valence offsets were compared with published measurements on 103 pairs, whatever face was measured, and the conduction offsets on 40, many of them derived from measured gaps. They were 0.91 and 0.93 eV off (root mean square). Half of the valence offsets were within 0.38 eV, but 19 missed by over 1 eV, and the worst by 3.9 eV. Sorted afterwards, those with a face that is said to be made neutral by a partly filled plane, or with a warning of a field, did no better than predicting no change, and those with a gap of over 6 eV were about 1.2 eV off. The work and the dipole are unchecked. About a fifth of the library was added after this comparison: most of its magnets, ordered alloys and semimetals, every crystal of over 24 atoms, and those with Pr, Nd or a noble gas.", "properties": {"valence offset": {"bar": "missed, with a mean error in a change of 0.92 eV, against a bar of 0.35 and 1.76 for predicting no change", "least_change_taken_as_resolved": "0.95 eV"}, "conduction offset": {"bar": "missed, with a mean error in a change of 0.70 eV, against a bar of 0.35 and 1.42 for predicting no change", "least_change_taken_as_resolved": "0.95 eV"}}}, "known_limit": "Where our DFT code holds a lanthanide's 4f shell in the core, it uses pslibrary's PAW files with an added f projector. That projector was set by agreement with VASP, so a repeat in VASP isn't wholly independent. Our DFT code often warns that a k-mesh, which is shifted off Γ, lacks the crystal's symmetry. For 107 bulk crystals with that warning, the HSE06 gaps were within 0.1 eV of VASP's. Its effect on the slabs is untested.", "warnings": ["The 4f electrons of Dy are held in the core, as for a trivalent atom, by pslibrary's PAW files with an added f projector that was set by agreement with VASP.", "Nothing tests how far the two crystals would react in time, or whether this interface could be grown. Other faces, endings or oxygen contents can give very different values."], "caution": "Some of these results are doubtful; see the notes after them.", "substrate": {"formula": "Bi2O2Te", "space_group": "I4/mmm", "lattice_lengths_A": [3.98, 3.98, 12.696], "face": "(103)", "cells_in_the_ending": 1, "outer_planes_before_relaxing": "O, Bi₂Te at 0.7 Å, O at 1.4 Å, O at 2.9 Å", "on_the_relaxed_bare_face": "each element's outermost atom lies at a depth of 0.0 Å for O, 0.6 Å for Bi and 0.7 Å for Te", "hse06_gap_eV": 0.1, "r2scan_rvv10_gap_without_spin_orbit_coupling_eV": 0.18, "spin_orbit_coupling_included": true, "bare_ionisation_energy_eV": 4.72, "bare_electron_affinity_eV": 4.62}, "film": {"formula": "Dy2O2Te", "space_group": "I4/mmm", "lattice_lengths_A": [3.899, 3.899, 12.369], "face": "(103)", "cells_in_the_ending": 1, "outer_planes_before_relaxing": "O, Dy₂Te at 0.7 Å, O at 1.4 Å, O at 2.8 Å", "on_the_relaxed_bare_face": "each element's outermost atom lies at a depth of 0.0 Å for O, 0.6 Å for Te and 0.7 Å for Dy", "note": "The lattice lengths are the unstrained crystal's, and the bare levels the strained film's.", "hse06_gap_eV": 1.67, "r2scan_rvv10_gap_without_spin_orbit_coupling_eV": 1.45, "spin_orbit_coupling_included": true, "bare_ionisation_energy_eV": 4.67, "bare_electron_affinity_eV": 3.0}, "fit": "1 cell of Dy₂O₂Te(103) on 1 of Bi₂O₂Te(103), with [010] along [010], in 34.7 Å² and 80 atoms; the film is strained by +2.4% and +2.1% in the plane and −1.6% along its normal", "values": {"valence_offset_eV": -0.19, "conduction_offset_eV": 1.38, "work_of_separation_J_per_m2": 1.67, "shortest_distance_across_A": 2.26, "interface_dipole_eV": -0.24, "alignment": "straddling (type I), with the lower conduction edge in Bi₂O₂Te and the higher valence edge in Bi₂O₂Te"}, "standard_errors": {}, "definitions": {"valence_offset_eV": "The film's valence edge less the substrate's.", "conduction_offset_eV": "The film's conduction edge less the substrate's.", "work_of_separation_J_per_m2": "The energy to part the interface into two relaxed slabs, with the film still strained.", "shortest_distance_across_A": "The shortest distance between an atom of the substrate and one of the film.", "interface_dipole_eV": "How far joining raises the film's levels against the substrate's, from where a common vacuum level puts them."}, "search": ["the learned potential PET-MAD, with D3's dispersion, relaxed 32 placings, and has a work of separation of 1.65 J/m² for this one", "Bi₂O₂Te ends, before relaxing and in one cell of its face, in O, Bi₂Te at 0.7 Å, O at 1.4 Å, O at 2.9 Å", "Dy₂O₂Te ends, before relaxing and in one cell of its face, in O, Dy₂Te at 0.7 Å, O at 1.4 Å, O at 2.8 Å", "the potential has no spin, and was given Y in place of Dy"], "other_endings": [], "bonding": "shortest distance across 2.26 Å (Dy–O, the film's atom first); contacts within 1.17 times their covalent radii and 0.7 Å of both atoms' shortest: Dy–O 2.9 per nm² at 2.26 Å, O–Bi 2.9 per nm² at 2.30 Å, Dy–Te 5.8 per nm² at 3.37 Å", "structure": {"cell_A": [[3.98, 0.0, 0.0], [-1.99, 8.714, 0.0], [0.0, 0.0, 57.6]], "symbols": "O Bi Te Bi O O Bi Te Bi O O Bi Te Bi O O Bi Te Bi O O Bi Te Bi O O Bi Te Bi O O Bi Te Bi O O Bi Te Bi O O Dy Te Dy O O Dy Te Dy O O Dy Te Dy O O Dy Te Dy O O Dy Te Dy O O Dy Te Dy O O Dy Te Dy O O Dy Te Dy O", "substrate_atoms": 40, "positions_from_the_learned_potential_A": [[1.98, 6.61, 6.92], [1.98, 4.42, 7.44], [-0.01, 1.73, 7.54], [-0.03, 7.45, 7.7], [-0.01, 5.28, 8.23], [1.99, 4.04, 9.64], [1.99, 1.73, 10.09], [2.0, 7.67, 10.33], [-0.0, 4.84, 10.58], [0.0, 2.67, 11.09], [1.99, 1.24, 12.51], [-0.0, 7.7, 13.12], [1.99, 4.92, 13.23], [0.0, 2.14, 13.35], [1.99, 8.59, 13.96], [0.0, 7.23, 15.41], [-0.0, 4.97, 16.02], [1.99, 2.19, 16.13], [1.99, 8.12, 16.25], [1.99, 5.87, 16.86], [-0.0, 4.5, 18.31], [-0.0, 2.24, 18.91], [-0.0, 8.18, 19.03], [1.99, 5.4, 19.15], [1.99, 3.14, 19.76], [0.0, 1.78, 21.21], [1.99, 8.23, 21.81], [-0.0, 5.45, 21.93], [1.99, 2.67, 22.05], [1.99, 0.41, 22.66], [1.99, 7.77, 24.1], [1.99, 5.52, 24.68], [-0.0, 2.71, 24.81], [0.0, 8.66, 24.92], [0.0, 6.4, 25.53], [1.99, 5.04, 26.97], [1.99, 2.79, 27.59], [0.0, 0.0, 27.75], [0.0, 5.91, 27.79], [0.0, 3.69, 28.41], [2.0, 8.0, 50.68], [0.01, 1.41, 49.95], [2.0, 4.14, 50.08], [0.0, 7.25, 49.98], [2.0, 0.61, 49.3], [0.01, 1.89, 47.84], [0.01, 4.08, 47.33], [2.0, 6.93, 47.29], [2.0, 1.17, 47.11], [2.0, 3.3, 46.53], [0.01, 4.66, 45.15], [0.01, 6.81, 44.51], [0.01, 0.99, 44.46], [2.0, 3.9, 44.4], [2.0, 6.04, 43.76], [0.01, 7.4, 42.36], [2.0, 0.83, 41.72], [0.01, 3.73, 41.67], [2.0, 6.64, 41.62], [0.01, 0.07, 40.98], [2.0, 1.43, 39.58], [2.0, 3.58, 38.94], [0.01, 6.47, 38.89], [0.01, 0.67, 38.83], [0.01, 2.82, 38.19], [2.0, 4.17, 36.79], [2.0, 6.32, 36.15], [2.0, 0.5, 36.1], [0.01, 3.41, 36.05], [0.01, 5.56, 35.41], [2.0, 6.92, 34.01], [0.0, 0.35, 33.37], [1.98, 3.24, 33.32], [0.01, 6.17, 33.26], [0.01, 8.31, 32.63], [0.0, 0.96, 31.22], [0.0, 3.1, 30.61], [2.0, 5.99, 30.58], [1.99, 0.18, 30.48], [1.99, 2.35, 29.85]], "relaxed_positions_A": [[1.98, 6.61, 6.92], [1.98, 4.42, 7.44], [-0.01, 1.73, 7.54], [-0.03, 7.45, 7.7], [-0.01, 5.28, 8.23], [1.99, 4.04, 9.64], [1.99, 1.73, 10.09], [2.0, 7.67, 10.33], [-0.0, 4.84, 10.58], [0.0, 2.67, 11.09], [1.99, 1.24, 12.51], [0.0, 7.7, 13.12], [1.99, 4.92, 13.23], [0.0, 2.14, 13.35], [1.99, 8.59, 13.96], [0.0, 7.23, 15.41], [0.0, 4.97, 16.02], [1.99, 2.19, 16.13], [1.99, 8.12, 16.25], [1.99, 5.87, 16.86], [0.0, 4.5, 18.31], [0.0, 2.24, 18.91], [0.0, 8.18, 19.03], [1.99, 5.4, 19.15], [1.99, 3.14, 19.76], [0.0, 1.78, 21.21], [1.99, 8.23, 21.81], [0.0, 5.45, 21.93], [1.99, 2.67, 22.05], [1.99, 0.41, 22.66], [1.99, 7.78, 24.11], [1.99, 5.52, 24.71], [0.0, 2.71, 24.8], [-0.0, 8.66, 24.93], [0.0, 6.4, 25.53], [1.99, 5.05, 26.99], [1.99, 2.8, 27.6], [0.0, -0.0, 27.77], [-0.0, 5.92, 27.83], [0.0, 3.68, 28.43], [1.99, 8.0, 50.67], [0.0, 1.4, 49.95], [2.0, 4.13, 50.08], [0.0, 7.24, 49.97], [1.99, 0.6, 49.29], [0.0, 1.88, 47.84], [0.01, 4.07, 47.32], [1.99, 6.93, 47.28], [1.99, 1.16, 47.1], [1.99, 3.3, 46.53], [0.0, 4.65, 45.14], [0.01, 6.8, 44.51], [0.01, 0.98, 44.46], [1.99, 3.89, 44.4], [1.99, 6.04, 43.76], [0.0, 7.4, 42.36], [2.0, 0.83, 41.72], [0.01, 3.72, 41.67], [1.99, 6.63, 41.61], [0.0, 0.06, 40.97], [1.99, 1.42, 39.57], [2.0, 3.57, 38.93], [0.01, 6.47, 38.88], [0.0, 0.66, 38.83], [0.0, 2.81, 38.19], [1.99, 4.17, 36.79], [2.0, 6.31, 36.15], [2.0, 0.49, 36.1], [0.0, 3.4, 36.04], [0.0, 5.55, 35.4], [2.0, 6.92, 34.01], [0.0, 0.34, 33.38], [1.98, 3.23, 33.32], [0.01, 6.16, 33.26], [0.0, 8.3, 32.63], [0.0, 0.95, 31.22], [0.0, 3.09, 30.61], [2.0, 5.96, 30.59], [1.99, 0.18, 30.48], [1.99, 2.34, 29.86]], "largest_force_eV_per_A": 0.056}, "notes_on_the_results": {"warnings": ["Spin–orbit coupling may close or invert Bi₂O₂Te's gap, so its edges may be out by a few tenths of an eV.", "The comparison with measurements had no search of the whole zone, and took every spin–orbit shift from r²SCAN, so it doesn't test how the edges of Bi₂O₂Te are found here."]}, "run_times": ["structure search with the learned potential PET-MAD and D3 (80 atoms): 156 s on 16 vCPUs (Intel Xeon).", "r²SCAN+rVV10 potentials and edges of a bulk crystal in our DFT code, 2 runs (5 atoms): 5 to 16 s each on 16 vCPUs (AMD EPYC, Intel Xeon).", "HSE06 band edges of a bulk crystal in our DFT code (5 atoms): 6 s on 16 vCPUs (AMD EPYC).", "HSE06 band edges of a bulk crystal in our DFT code (5 atoms): 61 s on 16 vCPUs (AMD EPYC).", "r²SCAN+rVV10 relaxation of a slab in our DFT code, 3 runs (40 to 80 atoms): 46 to 211 s each on 16 vCPUs (Intel Xeon).", "r²SCAN+rVV10 single point of a slab in our DFT code, 3 runs (40 to 80 atoms): 50 to 175 s each on 16 vCPUs (Intel Xeon).", "HSE06 band edges of Bi₂O₂Te, at listed points and over the zone, in our DFT code (5 atoms): 12 s on 16 vCPUs (AMD EPYC).", "HSE06 band edges of Bi₂O₂Te over the zone, without and with spin–orbit coupling, each started from r²SCAN, in our DFT code (5 atoms): 234 s on 16 vCPUs (Intel Xeon).", "HSE06 band edges of Dy₂O₂Te, at listed points and over the zone, in our DFT code (5 atoms): 11 s on 16 vCPUs (AMD EPYC)."]}